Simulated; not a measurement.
{"material": "F-43m ZnTe(110) on I-42m Cu₂ZnGeS₄(110)", "family": "junctions of semiconductors and insulators", "design": {"substrate": "Cu2ZnGeS4", "film": "ZnTe", "fit": 1}, "method": "One abrupt interface between two stoichiometric slabs in vacuum, at 0 K, with the film strained to the substrate. Indices are on the axes of each space group's standard setting. Each crystal was relaxed beforehand in r²SCAN+rVV10 in VASP. The learned potential PET-MAD ranked its faces and endings, and with D3 chose the arrangement, and but for magnetic metals and some other magnets set the film's thinning and inner displacements and each slab's far face, which DFT holds as they are. r²SCAN+rVV10 in our DFT code (PAW, 480 eV, dipole correction) relaxed up to 6 Å on each side of the interface, and the same atoms of each slab alone, for up to three pairs of endings. The values are those of the pair with the highest work of separation less the cost of its two cuts, which is the potential's less what the bare slabs gain in DFT. Band edges are those of the unstrained bulk crystals in HSE06, plus any spin–orbit shift from r²SCAN in VASP, lined up by the atoms' potentials in each slab's middle, and followed to the interface along any field there.", "check_against_measurements": {"summary": "The valence offsets were compared with published measurements on 103 pairs, whatever face was measured, and the conduction offsets on 40, many of them derived from measured gaps. They were 0.91 and 0.93 eV off (root mean square). Half of the valence offsets were within 0.38 eV, but 19 missed by over 1 eV, and the worst by 3.9 eV. Sorted afterwards, those with a face that is said to be made neutral by a partly filled plane, or with a warning of a field, did no better than predicting no change, and those with a gap of over 6 eV were about 1.2 eV off. The work and the dipole are unchecked. About a fifth of the library was added after this comparison: most of its magnets, ordered alloys and semimetals, every crystal of over 24 atoms, and those with Pr, Nd or a noble gas.", "properties": {"valence offset": {"bar": "missed, with a mean error in a change of 0.92 eV, against a bar of 0.35 and 1.76 for predicting no change", "least_change_taken_as_resolved": "0.95 eV"}, "conduction offset": {"bar": "missed, with a mean error in a change of 0.70 eV, against a bar of 0.35 and 1.42 for predicting no change", "least_change_taken_as_resolved": "0.95 eV"}}}, "known_limit": "Our DFT code often warns that a k-mesh, which is shifted off Γ, lacks the crystal's symmetry. For 107 bulk crystals with that warning, the HSE06 gaps were within 0.1 eV of VASP's. Its effect on the slabs is untested.", "warnings": ["Nothing tests how far the two crystals would react in time, or whether this interface could be grown. Other faces, endings or oxygen contents can give very different values."], "caution": "Some of these results are doubtful; see the notes after them.", "substrate": {"formula": "Cu2ZnGeS4", "space_group": "I-42m", "lattice_lengths_A": [5.262, 5.262, 10.58], "face": "(110)", "cells_in_the_ending": 1, "outer_planes_before_relaxing": "CuS, ZnGeS₂ at 1.9 Å (the cut goes through a plane of Cu₂S₂, and leaves it partly filled, with CuS)", "on_the_relaxed_bare_face": "each element's outermost atom lies at a depth of 0.0 Å for S, 0.7 Å for Cu, 1.9 Å for Ge and 2.5 Å for Zn", "hse06_gap_eV": 1.66, "r2scan_rvv10_gap_without_spin_orbit_coupling_eV": 0.8, "spin_orbit_coupling_included": true, "bare_ionisation_energy_eV": 6.16, "bare_electron_affinity_eV": 4.49}, "film": {"formula": "ZnTe", "space_group": "F-43m", "lattice_lengths_A": [6.085, 6.085, 6.085], "face": "(110)", "cells_in_the_ending": 1, "outer_planes_before_relaxing": "ZnTe, ZnTe at 2.2 Å", "on_the_relaxed_bare_face": "each element's outermost atom lies at a depth of 0.0 Å for Te and 0.7 Å for Zn", "note": "The lattice lengths are the unstrained crystal's, and the bare levels the strained film's.", "hse06_gap_eV": 2.03, "r2scan_rvv10_gap_without_spin_orbit_coupling_eV": 1.83, "spin_orbit_coupling_included": true, "bare_ionisation_energy_eV": 5.37, "bare_electron_affinity_eV": 3.33}, "fit": "3 cells of ZnTe(110) on 2 of Cu₂ZnGeS₄(110), with [1-1-2] along [1-10], in 78.7 Å² and 150 atoms; the film is strained by +0.4% and −0.1% in the plane and +0.0% along its normal", "values": {"valence_offset_eV": 0.7, "conduction_offset_eV": 1.07, "work_of_separation_J_per_m2": 0.65, "shortest_distance_across_A": 2.35, "interface_dipole_eV": -0.09, "alignment": "staggered (type II), with the lower conduction edge in Cu₂ZnGeS₄ and the higher valence edge in ZnTe"}, "standard_errors": {}, "definitions": {"valence_offset_eV": "The film's valence edge less the substrate's.", "conduction_offset_eV": "The film's conduction edge less the substrate's.", "work_of_separation_J_per_m2": "The energy to part the interface into two relaxed slabs, with the film still strained.", "shortest_distance_across_A": "The shortest distance between an atom of the substrate and one of the film.", "interface_dipole_eV": "How far joining raises the film's levels against the substrate's, from where a common vacuum level puts them."}, "search": ["the learned potential PET-MAD, with D3's dispersion, relaxed 32 placings, and has a work of separation of 0.69 J/m² for this one", "Cu₂ZnGeS₄ ends, before relaxing and in one cell of its face, in CuS, ZnGeS₂ at 1.9 Å (the cut goes through a plane of Cu₂S₂, and leaves it partly filled, with CuS)", "ZnTe ends, before relaxing and in one cell of its face, in ZnTe, ZnTe at 2.2 Å"], "other_endings": [], "bonding": "shortest distance across 2.35 Å (Zn–S, the film's atom first); contacts within 1.17 times their covalent radii and 0.7 Å of both atoms' shortest: Zn–S 2.5 per nm² at 2.35–2.41 Å, Te–Cu 2.5 per nm² at 2.47–2.48 Å", "structure": {"cell_A": [[4.282, 6.087, 0.0], [-8.654, 6.087, 0.0], [0.0, 0.0, 56.0]], "symbols": "Cu S Zn Ge S S S Cu Cu S Zn Ge S S S Cu Cu S Zn Ge S S S Cu Cu S Zn Ge S S S Cu Cu S Zn Ge S S S Cu Cu S Zn Ge S S S Cu Cu S Zn Ge S S S Cu Cu S Zn Ge S S S Cu Cu S Zn Ge S S S Cu Cu S Zn Ge S S S Cu Cu S Zn Ge S S S Cu Cu S Zn Ge S S S Cu Zn Te Zn Te Zn Te Zn Te Zn Te Zn Te Zn Te Zn Te Zn Te Zn Te Zn Te Zn Te Zn Te Zn Te Zn Te Zn Te Zn Te Zn Te Zn Te Zn Te Zn Te Zn Te Zn Te Zn Te Zn Te Zn Te Zn Te", "substrate_atoms": 96, "positions_from_the_learned_potential_A": [[-0.78, 3.65, 7.93], [-1.23, 5.56, 7.2], [1.93, 3.35, 9.7], [-2.18, 6.0, 9.09], [2.1, 5.49, 9.04], [-0.02, 2.22, 9.29], [-1.11, 5.36, 11.02], [1.1, 5.99, 11.01], [-1.1, 3.1, 11.12], [-5.4, 8.33, 11.18], [-2.19, 6.09, 12.96], [-6.51, 9.13, 12.96], [0.0, 2.34, 12.96], [2.08, 5.29, 12.96], [-5.41, 8.36, 14.76], [-1.09, 3.04, 14.82], [1.05, 6.09, 14.82], [-1.09, 5.31, 14.87], [-6.51, 9.13, 16.68], [-2.19, 6.09, 16.68], [2.14, 5.39, 16.68], [-0.06, 2.25, 16.68], [-1.09, 5.31, 18.48], [1.05, 6.09, 18.54], [-1.09, 3.04, 18.54], [-5.41, 8.36, 18.6], [-2.19, 6.09, 20.4], [-6.51, 9.13, 20.4], [0.0, 2.34, 20.4], [2.08, 5.29, 20.4], [-5.41, 8.36, 22.2], [-1.09, 3.04, 22.26], [1.05, 6.09, 22.26], [-1.09, 5.31, 22.32], [2.12, 3.05, 24.1], [-2.18, 6.08, 24.11], [2.14, 5.39, 24.1], [-0.1, 2.26, 24.18], [-1.11, 5.3, 25.94], [1.01, 6.11, 25.93], [-0.99, 2.95, 26.2], [-5.43, 8.38, 25.99], [-0.16, 0.35, 27.41], [-6.41, 9.14, 27.88], [0.08, 2.47, 28.15], [2.13, 5.34, 27.76], [-5.12, 8.36, 29.48], [-5.56, 6.2, 29.51], [-2.96, 9.74, 7.93], [-7.7, 5.56, 7.2], [-4.54, 3.35, 9.7], [-4.36, 12.09, 9.09], [-4.36, 5.49, 9.04], [-2.21, 8.31, 9.29], [-7.57, 5.36, 11.02], [-5.37, 5.99, 11.01], [-3.29, 9.19, 11.12], [1.07, 8.33, 11.18], [-8.65, 6.09, 12.96], [-4.33, 3.04, 12.96], [-2.18, 8.43, 12.96], [-4.39, 5.29, 12.96], [-3.23, 2.27, 14.76], [-3.28, 9.13, 14.82], [-5.42, 6.09, 14.82], [-7.55, 5.31, 14.87], [-0.05, 9.13, 16.68], [-8.65, 6.09, 16.68], [-4.32, 5.39, 16.68], [-2.25, 8.34, 16.68], [-7.55, 5.31, 18.48], [-5.42, 6.09, 18.54], [-3.28, 9.13, 18.54], [-3.23, 2.27, 18.6], [-8.65, 6.09, 20.4], [-0.05, 9.13, 20.4], [-2.18, 8.43, 20.4], [-4.39, 5.29, 20.4], [-3.23, 2.27, 22.2], [-3.28, 9.13, 22.26], [-5.42, 6.09, 22.26], [-7.55, 5.31, 22.32], [-4.31, 3.04, 24.13], [-0.01, 0.01, 24.09], [-4.32, 5.38, 24.12], [-2.25, 8.34, 24.15], [-3.27, 11.4, 25.89], [-5.42, 6.12, 25.96], [-3.26, 9.07, 26.07], [-3.2, 2.29, 26.03], [-2.44, 6.36, 27.48], [-0.08, 9.09, 27.82], [-2.24, 8.54, 28.01], [-4.43, 5.28, 27.83], [0.92, 8.45, 29.65], [1.39, 6.35, 29.55], [-0.19, 4.03, 48.07], [1.97, 5.24, 48.8], [1.96, 6.58, 46.54], [-0.17, 2.03, 46.44], [-4.52, 9.66, 44.29], [1.97, 5.1, 44.33], [1.96, 6.6, 42.17], [-0.17, 2.04, 42.17], [-0.18, 3.56, 40.02], [1.97, 5.08, 40.01], [1.96, 6.6, 37.86], [-0.17, 2.04, 37.86], [-0.19, 3.55, 35.72], [1.97, 5.05, 35.78], [1.92, 6.66, 33.72], [-0.16, 1.98, 33.57], [-0.35, 3.97, 31.95], [1.93, 5.11, 31.64], [-4.5, 4.03, 48.07], [-2.34, 5.24, 48.8], [-2.36, 6.58, 46.54], [-0.2, 8.12, 46.44], [-0.18, 3.57, 44.29], [-2.34, 5.1, 44.33], [-2.35, 6.6, 42.17], [-0.2, 8.12, 42.17], [-4.49, 3.56, 40.02], [-2.34, 5.08, 40.01], [-2.35, 6.6, 37.86], [-0.2, 8.12, 37.86], [-4.49, 3.61, 35.74], [-2.32, 5.11, 35.69], [-2.33, 6.65, 33.51], [-0.18, 8.19, 33.6], [-4.31, 3.64, 31.46], [-2.34, 5.38, 31.23], [-4.53, 10.11, 48.07], [-6.65, 5.24, 48.8], [-6.67, 6.58, 46.54], [-4.51, 8.12, 46.44], [-4.49, 3.57, 44.29], [-6.65, 5.1, 44.33], [-6.66, 6.6, 42.17], [-4.51, 8.12, 42.17], [-4.52, 9.65, 40.02], [-6.65, 5.08, 40.01], [-6.66, 6.6, 37.86], [-4.51, 8.12, 37.86], [-4.52, 9.62, 35.69], [-6.67, 5.08, 35.7], [-6.64, 6.48, 33.45], [-4.54, 8.09, 33.54], [-4.68, 9.62, 31.4], [-6.67, 4.9, 31.32]], "relaxed_positions_A": [[-0.78, 3.65, 7.93], [-1.23, 5.56, 7.2], [1.93, 3.35, 9.7], [-2.18, 6.0, 9.09], [2.1, 5.49, 9.04], [-0.02, 2.22, 9.29], [-1.11, 5.36, 11.02], [1.1, 5.99, 11.01], [-1.1, 3.1, 11.12], [-5.4, 8.33, 11.18], [-2.19, 6.09, 12.96], [-6.51, 9.13, 12.96], [0.0, 2.34, 12.96], [2.08, 5.29, 12.96], [-5.41, 8.36, 14.76], [-1.09, 3.04, 14.82], [1.05, 6.09, 14.82], [-1.09, 5.31, 14.87], [-6.51, 9.13, 16.68], [-2.19, 6.09, 16.68], [2.14, 5.39, 16.68], [-0.06, 2.25, 16.68], [-1.09, 5.31, 18.48], [1.05, 6.09, 18.54], [-1.09, 3.04, 18.54], [-5.41, 8.36, 18.6], [-2.19, 6.09, 20.4], [-6.51, 9.13, 20.4], [0.0, 2.34, 20.4], [2.08, 5.29, 20.4], [-5.41, 8.36, 22.2], [-1.09, 3.04, 22.26], [1.05, 6.09, 22.26], [-1.09, 5.31, 22.32], [2.11, 3.05, 24.11], [-2.18, 6.08, 24.12], [2.13, 5.39, 24.11], [-0.1, 2.27, 24.17], [-1.1, 5.3, 25.96], [1.01, 6.1, 25.95], [-1.0, 2.97, 26.18], [-5.43, 8.38, 25.99], [-0.16, 0.33, 27.45], [-6.4, 9.14, 27.89], [0.08, 2.47, 28.13], [2.13, 5.33, 27.78], [-5.12, 8.35, 29.49], [-5.57, 6.18, 29.52], [-2.96, 9.74, 7.93], [-7.7, 5.56, 7.2], [-4.54, 3.35, 9.7], [-4.36, 12.09, 9.09], [-4.36, 5.49, 9.04], [-2.21, 8.31, 9.29], [-7.57, 5.36, 11.02], [-5.37, 5.99, 11.01], [-3.29, 9.19, 11.12], [1.07, 8.33, 11.18], [-8.65, 6.09, 12.96], [-4.33, 3.04, 12.96], [-2.18, 8.43, 12.96], [-4.39, 5.29, 12.96], [-3.23, 2.27, 14.76], [-3.28, 9.13, 14.82], [-5.42, 6.09, 14.82], [-7.55, 5.31, 14.87], [-0.05, 9.13, 16.68], [-8.65, 6.09, 16.68], [-4.32, 5.39, 16.68], [-2.25, 8.34, 16.68], [-7.55, 5.31, 18.48], [-5.42, 6.09, 18.54], [-3.28, 9.13, 18.54], [-3.23, 2.27, 18.6], [-8.65, 6.09, 20.4], [-0.05, 9.13, 20.4], [-2.18, 8.43, 20.4], [-4.39, 5.29, 20.4], [-3.23, 2.27, 22.2], [-3.28, 9.13, 22.26], [-5.42, 6.09, 22.26], [-7.55, 5.31, 22.32], [-4.31, 3.04, 24.13], [-0.01, 0.01, 24.1], [-4.32, 5.39, 24.12], [-2.25, 8.34, 24.14], [-3.27, 11.4, 25.89], [-5.42, 6.12, 25.97], [-3.26, 9.1, 26.05], [-3.19, 2.28, 26.03], [-2.43, 6.33, 27.56], [-0.08, 9.08, 27.83], [-2.23, 8.54, 27.98], [-4.44, 5.28, 27.84], [0.91, 8.43, 29.67], [1.43, 6.35, 29.59], [-0.19, 4.03, 48.08], [1.96, 5.25, 48.8], [1.95, 6.59, 46.55], [-0.18, 2.04, 46.44], [-4.53, 9.66, 44.3], [1.97, 5.1, 44.34], [1.95, 6.61, 42.17], [-0.17, 2.04, 42.17], [-0.19, 3.57, 40.02], [1.97, 5.09, 40.02], [1.95, 6.61, 37.87], [-0.17, 2.04, 37.87], [-0.2, 3.55, 35.72], [1.97, 5.05, 35.78], [1.91, 6.66, 33.74], [-0.17, 1.98, 33.58], [-0.38, 3.95, 31.94], [1.91, 5.1, 31.67], [-4.5, 4.03, 48.08], [-2.35, 5.25, 48.8], [-2.36, 6.59, 46.55], [-0.21, 8.12, 46.44], [-0.19, 3.58, 44.3], [-2.35, 5.1, 44.34], [-2.36, 6.61, 42.17], [-0.2, 8.13, 42.17], [-4.5, 3.57, 40.02], [-2.34, 5.09, 40.02], [-2.36, 6.61, 37.87], [-0.2, 8.13, 37.87], [-4.49, 3.61, 35.75], [-2.32, 5.12, 35.68], [-2.32, 6.65, 33.5], [-0.18, 8.21, 33.59], [-4.31, 3.66, 31.46], [-2.33, 5.41, 31.2], [-4.53, 10.12, 48.08], [-6.66, 5.25, 48.8], [-6.67, 6.59, 46.55], [-4.52, 8.12, 46.44], [-4.5, 3.58, 44.3], [-6.66, 5.1, 44.34], [-6.67, 6.61, 42.17], [-4.52, 8.13, 42.17], [-4.53, 9.65, 40.02], [-6.66, 5.09, 40.02], [-6.67, 6.61, 37.87], [-4.52, 8.13, 37.87], [-4.53, 9.62, 35.7], [-6.68, 5.09, 35.7], [-6.65, 6.48, 33.45], [-4.55, 8.08, 33.55], [-4.7, 9.61, 31.43], [-6.69, 4.9, 31.33]], "largest_force_eV_per_A": 0.034}, "notes_on_the_results": {"warnings": ["Cu₂ZnGeS₄'s bare levels, and so the dipole, are those of its partly filled plane, and may be far from a real surface's. So may the line-up, where the crystals hardly bond."]}, "run_times": ["structure search with the learned potential PET-MAD and D3 (150 atoms): 348 s on 16 vCPUs (AMD EPYC).", "r²SCAN+rVV10 potentials and edges of a bulk crystal in our DFT code, 2 runs (2 to 8 atoms): 4 to 7 s each on 16 vCPUs (AMD EPYC).", "HSE06 band edges of a bulk crystal in our DFT code, 2 runs (2 to 8 atoms): 18 to 26 s each on 16 vCPUs (AMD EPYC, Intel Xeon).", "r²SCAN+rVV10 relaxation of a slab in our DFT code, 3 runs (54 to 150 atoms): 34 to 232 s each on 16 vCPUs (AMD EPYC).", "r²SCAN+rVV10 single point of a slab in our DFT code, 3 runs (54 to 150 atoms): 38 to 230 s each on 16 vCPUs (AMD EPYC, Intel Xeon)."]}